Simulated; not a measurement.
{"material": "P-4m2 AlGaAs₂(100) [zincblende (110)] on P-3m1 CaMg₂Sb₂(0001)", "family": "junctions of semiconductors and insulators", "design": {"substrate": "CaMg2Sb2", "film": "AlGaAs2", "fit": 1}, "method": "One abrupt interface between two stoichiometric slabs in vacuum, at 0 K, with the film strained to the substrate. Indices are on the axes of each space group's standard setting. Each crystal was relaxed beforehand in r²SCAN+rVV10 in VASP. The learned potential PET-MAD ranked its faces and endings, and with D3 chose the arrangement, and but for magnetic metals and some other magnets set the film's thinning and inner displacements and each slab's far face, which DFT holds as they are. r²SCAN+rVV10 in our DFT code (PAW, 480 eV, dipole correction) relaxed up to 6 Å on each side of the interface, and the same atoms of each slab alone, for up to three pairs of endings. The values are those of the pair with the highest work of separation less the cost of its two cuts, which is the potential's less what the bare slabs gain in DFT. Band edges are those of the unstrained bulk crystals in HSE06, plus any spin–orbit shift from r²SCAN in VASP, lined up by the atoms' potentials in each slab's middle, and followed to the interface along any field there.", "check_against_measurements": {"summary": "The valence offsets were compared with published measurements on 103 pairs, whatever face was measured, and the conduction offsets on 40, many of them derived from measured gaps. They were 0.91 and 0.93 eV off (root mean square). Half of the valence offsets were within 0.38 eV, but 19 missed by over 1 eV, and the worst by 3.9 eV. Sorted afterwards, those with a face that is said to be made neutral by a partly filled plane, or with a warning of a field, did no better than predicting no change, and those with a gap of over 6 eV were about 1.2 eV off. The work and the dipole are unchecked. About a fifth of the library was added after this comparison: most of its magnets, ordered alloys and semimetals, every crystal of over 24 atoms, and those with Pr, Nd or a noble gas.", "properties": {"valence offset": {"bar": "missed, with a mean error in a change of 0.92 eV, against a bar of 0.35 and 1.76 for predicting no change", "least_change_taken_as_resolved": "0.95 eV"}, "conduction offset": {"bar": "missed, with a mean error in a change of 0.70 eV, against a bar of 0.35 and 1.42 for predicting no change", "least_change_taken_as_resolved": "0.95 eV"}}}, "warnings": ["Under this face, AlGaAs₂'s ordered cell has planes with unlike shares of Ga and Al, where a random alloy's are alike. So its bare levels and the values belong to this ordering and ending, and needn't be the alloy's.", "AlGaAs₂ is a small ordered cell, which stands for a crystal whose mixed atoms are usually disordered. Its gap and band edges may differ from a random one's by a few tenths of an eV.", "Nothing tests how far the two crystals would react in time, or whether this interface could be grown. Other faces, endings or oxygen contents can give very different values."], "substrate": {"formula": "CaMg2Sb2", "space_group": "P-3m1", "lattice_lengths_A": [4.652, 4.652, 7.538], "face": "(0001)", "cells_in_the_ending": 1, "outer_planes_before_relaxing": "Mg, Sb at 0.9 Å, Ca at 2.8 Å", "on_the_relaxed_bare_face": "each element's outermost atom lies at a depth of 0.0 Å for Mg, 0.6 Å for Sb and 2.6 Å for Ca", "hse06_gap_eV": 1.17, "r2scan_rvv10_gap_without_spin_orbit_coupling_eV": 1.15, "spin_orbit_coupling_included": true, "bare_ionisation_energy_eV": 3.88, "bare_electron_affinity_eV": 2.71}, "film": {"formula": "AlGaAs2", "space_group": "P-4m2", "lattice_lengths_A": [3.996, 3.996, 5.672], "face": "(100)", "cells_in_the_ending": 1, "outer_planes_before_relaxing": "AlAs, GaAs at 2.0 Å", "on_the_relaxed_bare_face": "each element's outermost atom lies at a depth of 0.0 Å for As, 0.7 Å for Al and 2.1 Å for Ga", "note": "The lattice lengths are the unstrained crystal's, and the bare levels the strained film's.", "hse06_gap_eV": 1.75, "r2scan_rvv10_gap_without_spin_orbit_coupling_eV": 1.46, "spin_orbit_coupling_included": true, "bare_ionisation_energy_eV": 5.48, "bare_electron_affinity_eV": 3.73}, "fit": "4 cells of AlGaAs₂(100) on 5 of CaMg₂Sb₂(0001), with [010] along [1-100], in 93.7 Å² and 171 atoms; the film is strained by +2.5% and +0.8% in the plane and −1.0% along its normal", "values": {"valence_offset_eV": -0.49, "conduction_offset_eV": 0.09, "work_of_separation_J_per_m2": 0.81, "shortest_distance_across_A": 2.55, "interface_dipole_eV": 1.1, "alignment": "between types I and II, as the two conduction edges are nearly level"}, "standard_errors": {}, "definitions": {"valence_offset_eV": "The film's valence edge less the substrate's.", "conduction_offset_eV": "The film's conduction edge less the substrate's.", "work_of_separation_J_per_m2": "The energy to part the interface into two relaxed slabs, with the film still strained.", "shortest_distance_across_A": "The shortest distance between an atom of the substrate and one of the film.", "interface_dipole_eV": "How far joining raises the film's levels against the substrate's, from where a common vacuum level puts them."}, "search": ["the learned potential PET-MAD, with D3's dispersion, relaxed 32 placings of 2 pairs of endings, and has a work of separation of 0.86 J/m² for this one", "CaMg₂Sb₂ ends, before relaxing and in one cell of its face, in Mg, Sb at 0.9 Å, Ca at 2.8 Å", "AlGaAs₂ ends, before relaxing and in one cell of its face, in AlAs, GaAs at 2.0 Å", "AlGaAs₂'s indices are on its ordered cell's axes, and its (100) is the (110) face of its parent zincblende"], "other_endings": ["in the same DFT with AlGaAs₂ ending in GaAs, AlAs at 2.0 Å, which ranks 0.13 J/m² behind: valence offset −0.59 eV, conduction offset −0.01 eV, dipole +1.10 eV and work of separation 0.68 J/m², with a bare ionisation energy of 5.57 eV for AlGaAs₂ and As–Mg nearest across (its joined cell's furthest atom, of Mg, moved 0.62 Å)"], "bonding": "shortest distance across 2.55 Å (As–Mg, the film's atom first); contacts within 1.17 times their covalent radii and 0.7 Å of both atoms' shortest: As–Mg 5.3 per nm² at 2.55–2.99 Å, Al–Sb 3.2 per nm² at 2.78–2.88 Å", "structure": {"cell_A": [[0.0, 8.057, 0.0], [-11.63, -4.029, 0.0], [0.0, 0.0, 57.6]], "symbols": "Mg Sb Ca Sb Mg Mg Sb Ca Sb Mg Mg Sb Ca Sb Mg Mg Sb Ca Sb Mg Mg Sb Ca Sb Mg Mg Sb Ca Sb Mg Mg Sb Ca Sb Mg Mg Sb Ca Sb Mg Mg Sb Ca Sb Mg Mg Sb Ca Sb Mg Mg Sb Ca Sb Mg Mg Sb Ca Sb Mg Mg Sb Ca Sb Mg Mg Sb Ca Sb Mg Mg Sb Ca Sb Mg Ga As Al As Ga As Al As Ga As Al As Ga As Al As Ga As Al As Ga As Al As Ga As Al As Ga As Al As Ga As Al As Ga As Al As Ga As Al As Ga As Al As Ga As Al As Ga As Al As Ga As Al As Ga As Al As Ga As Al As Ga As Al As Ga As Al As Ga As Al As Ga As Al As Ga As Al As Ga As Al As Ga As Al As", "substrate_atoms": 75, "positions_from_the_learned_potential_A": [[-6.98, 1.35, 6.56], [-9.3, 2.69, 7.15], [-9.3, 0.0, 9.11], [-6.98, 1.34, 10.94], [-9.3, 2.69, 11.86], [-6.98, 1.34, 13.84], [-9.3, 2.69, 14.77], [-9.3, 0.0, 16.62], [-6.98, 1.34, 18.47], [-9.3, 2.69, 19.4], [-6.98, 1.34, 21.38], [-9.31, 2.7, 22.27], [-9.25, -0.04, 24.08], [-7.12, 1.35, 25.81], [-9.45, 2.63, 26.68], [-2.33, 1.35, 6.56], [-4.65, 2.69, 7.15], [-4.65, 0.0, 9.11], [-2.33, 1.34, 10.94], [-4.65, 2.69, 11.86], [-2.33, 1.34, 13.84], [-4.65, 2.69, 14.77], [-4.65, 0.0, 16.62], [-2.33, 1.34, 18.47], [-4.65, 2.69, 19.4], [-2.33, 1.34, 21.38], [-4.66, 2.69, 22.32], [-4.61, 0.03, 24.23], [-2.49, 1.31, 26.49], [-4.97, 2.83, 26.67], [-4.65, 5.38, 6.56], [-6.98, -1.34, 7.15], [-6.97, 4.03, 9.11], [-4.65, 5.37, 10.94], [-6.98, -1.34, 11.86], [-4.65, 5.37, 13.84], [-6.98, -1.34, 14.77], [-6.98, 4.03, 16.62], [-4.65, 5.37, 18.47], [-6.98, -1.34, 19.4], [-4.65, 5.37, 21.38], [-6.96, -1.36, 22.31], [-7.02, 4.03, 24.14], [-4.24, 5.49, 26.16], [-6.7, -1.2, 26.94], [-9.31, -2.68, 6.56], [-0.0, 2.69, 7.15], [-11.63, -4.03, 9.11], [-9.3, -2.69, 10.94], [0.0, 2.69, 11.86], [-9.3, -2.69, 13.84], [0.0, 2.69, 14.77], [0.0, 0.0, 16.62], [-9.3, -2.69, 18.47], [0.0, 2.69, 19.4], [-9.3, -2.69, 21.38], [-0.01, 2.67, 22.3], [-0.02, 0.02, 24.1], [-9.19, -2.63, 26.3], [-0.13, 2.87, 26.76], [-0.0, 5.38, 6.56], [-2.33, 6.72, 7.15], [-2.32, 4.03, 9.11], [-11.63, 1.34, 10.94], [-2.33, 6.71, 11.86], [-11.63, 1.34, 13.84], [-2.33, 6.71, 14.77], [-2.33, 4.03, 16.62], [-11.63, 1.34, 18.47], [-2.33, 6.71, 19.4], [-11.63, 1.34, 21.38], [-2.34, 6.73, 22.29], [-2.36, 4.02, 24.11], [-11.6, 1.32, 25.49], [-1.65, 6.74, 27.15], [-1.37, 3.22, 50.36], [-8.36, 1.21, 51.04], [-9.67, 1.21, 48.95], [-11.1, -0.81, 48.85], [-0.97, 3.22, 46.86], [-8.24, 1.2, 46.9], [-9.68, 1.2, 44.91], [-11.11, -0.81, 44.91], [-0.96, 3.2, 42.93], [-8.22, 1.19, 42.93], [-9.68, 1.2, 40.95], [-11.11, -0.81, 40.95], [-0.96, 3.2, 38.97], [-8.22, 1.19, 38.97], [-9.68, 1.2, 36.99], [-11.11, -0.81, 36.99], [-0.96, 3.2, 35.02], [-8.22, 1.19, 35.02], [-9.7, 1.18, 33.09], [-11.13, -0.82, 33.05], [-1.02, 3.21, 31.11], [-8.16, 1.2, 31.16], [-9.97, 1.18, 29.59], [-11.14, -0.86, 29.22], [-7.19, -0.8, 50.36], [-2.54, 1.21, 51.04], [-3.85, 1.21, 48.95], [-5.28, -0.81, 48.85], [-6.78, -0.81, 46.86], [-2.43, 1.2, 46.9], [-3.86, 1.2, 44.91], [-5.3, -0.81, 44.91], [-6.77, -0.82, 42.93], [-2.4, 1.19, 42.93], [-3.86, 1.2, 40.95], [-5.3, -0.81, 40.95], [-6.77, -0.82, 38.97], [-2.4, 1.19, 38.97], [-3.86, 1.2, 36.99], [-5.3, -0.81, 36.99], [-6.77, -0.82, 35.02], [-2.4, 1.19, 35.02], [-3.86, 1.18, 33.03], [-5.29, -0.83, 33.07], [-6.74, -0.83, 31.11], [-2.36, 1.15, 31.04], [-3.82, 1.2, 29.07], [-5.39, -0.73, 29.14], [-1.37, 7.25, 50.36], [-8.36, -2.82, 51.04], [-9.67, -2.82, 48.95], [-11.1, 3.22, 48.85], [-0.97, 7.25, 46.86], [-8.24, -2.82, 46.9], [-9.68, -2.82, 44.91], [-11.11, 3.22, 44.91], [-0.96, 7.23, 42.93], [-8.22, -2.84, 42.93], [-9.68, -2.82, 40.95], [-11.11, 3.22, 40.95], [-0.96, 7.23, 38.97], [-8.22, -2.84, 38.97], [-9.68, -2.82, 36.99], [-11.11, 3.22, 36.99], [-0.96, 7.23, 35.02], [-8.22, -2.84, 35.02], [-9.66, -2.83, 33.0], [-11.1, 3.21, 33.06], [-0.93, 7.2, 31.11], [-8.19, 5.21, 30.99], [-9.72, -2.84, 29.02], [-11.2, 3.19, 28.99], [-7.19, 3.22, 50.36], [-2.54, 5.24, 51.04], [-3.85, 5.24, 48.95], [-5.28, 3.22, 48.85], [-6.78, 3.22, 46.86], [-2.43, 5.23, 46.9], [-3.86, 5.23, 44.91], [-5.3, 3.22, 44.91], [-6.77, 3.2, 42.93], [-2.4, 5.22, 42.93], [-3.86, 5.23, 40.95], [-5.3, 3.22, 40.95], [-6.77, 3.2, 38.97], [-2.4, 5.22, 38.97], [-3.86, 5.23, 36.99], [-5.3, 3.22, 36.99], [-6.77, 3.2, 35.02], [-2.4, 5.22, 35.02], [-3.83, 5.22, 32.99], [-5.27, 3.2, 33.06], [-6.75, 3.22, 31.11], [-2.42, 5.24, 30.92], [-4.12, 5.26, 29.01], [-5.3, 3.16, 29.18]], "relaxed_positions_A": [[-6.98, 1.35, 6.56], [-9.3, 2.69, 7.15], [-9.3, 0.0, 9.11], [-6.98, 1.34, 10.94], [-9.3, 2.69, 11.86], [-6.98, 1.34, 13.84], [-9.3, 2.69, 14.77], [-9.3, 0.0, 16.62], [-6.98, 1.34, 18.47], [-9.3, 2.69, 19.4], [-6.98, 1.34, 21.38], [-9.3, 2.7, 22.27], [-9.26, -0.05, 24.08], [-7.11, 1.35, 25.81], [-9.43, 2.62, 26.68], [-2.33, 1.35, 6.56], [-4.65, 2.69, 7.15], [-4.65, 0.0, 9.11], [-2.33, 1.34, 10.94], [-4.65, 2.69, 11.86], [-2.33, 1.34, 13.84], [-4.65, 2.69, 14.77], [-4.65, 0.0, 16.62], [-2.33, 1.34, 18.47], [-4.65, 2.69, 19.4], [-2.33, 1.34, 21.38], [-4.65, 2.69, 22.33], [-4.61, 0.03, 24.23], [-2.51, 1.32, 26.51], [-4.98, 2.83, 26.69], [-4.65, 5.38, 6.56], [-6.98, -1.34, 7.15], [-6.97, 4.03, 9.11], [-4.65, 5.37, 10.94], [-6.98, -1.34, 11.86], [-4.65, 5.37, 13.84], [-6.98, -1.34, 14.77], [-6.98, 4.03, 16.62], [-4.65, 5.37, 18.47], [-6.98, -1.34, 19.4], [-4.65, 5.37, 21.38], [-6.95, -1.36, 22.32], [-7.03, 4.03, 24.13], [-4.25, 5.49, 26.16], [-6.7, -1.19, 26.96], [-9.31, -2.68, 6.56], [-0.0, 2.69, 7.15], [-11.63, -4.03, 9.11], [-9.3, -2.69, 10.94], [0.0, 2.69, 11.86], [-9.3, -2.69, 13.84], [0.0, 2.69, 14.77], [0.0, 0.0, 16.62], [-9.3, -2.69, 18.47], [0.0, 2.69, 19.4], [-9.3, -2.69, 21.38], [-0.01, 2.66, 22.31], [-0.01, 0.01, 24.09], [-9.18, -2.64, 26.32], [-0.13, 2.88, 26.78], [-0.0, 5.38, 6.56], [-2.33, 6.72, 7.15], [-2.32, 4.03, 9.11], [-11.63, 1.34, 10.94], [-2.33, 6.71, 11.86], [-11.63, 1.34, 13.84], [-2.33, 6.71, 14.77], [-2.33, 4.03, 16.62], [-11.63, 1.34, 18.47], [-2.33, 6.71, 19.4], [-11.63, 1.34, 21.38], [-2.34, 6.73, 22.29], [-2.35, 4.03, 24.11], [-11.59, 1.32, 25.52], [-1.66, 6.74, 27.15], [-1.36, 3.22, 50.39], [-8.35, 1.21, 51.07], [-9.65, 1.2, 48.98], [-11.09, -0.81, 48.88], [-0.96, 3.21, 46.9], [-8.23, 1.2, 46.93], [-9.67, 1.2, 44.94], [-11.1, -0.81, 44.94], [-0.94, 3.2, 42.96], [-8.21, 1.18, 42.96], [-9.67, 1.2, 40.98], [-11.1, -0.81, 40.98], [-0.94, 3.2, 39.0], [-8.21, 1.18, 39.0], [-9.67, 1.2, 37.03], [-11.1, -0.81, 37.03], [-0.94, 3.2, 35.05], [-8.21, 1.18, 35.05], [-9.69, 1.18, 33.1], [-11.13, -0.83, 33.08], [-1.02, 3.21, 31.14], [-8.17, 1.2, 31.16], [-9.98, 1.19, 29.59], [-11.14, -0.86, 29.23], [-7.17, -0.81, 50.39], [-2.53, 1.21, 51.07], [-3.84, 1.2, 48.98], [-5.27, -0.81, 48.88], [-6.77, -0.82, 46.9], [-2.41, 1.2, 46.93], [-3.85, 1.2, 44.94], [-5.29, -0.81, 44.94], [-6.76, -0.83, 42.96], [-2.39, 1.18, 42.96], [-3.85, 1.2, 40.98], [-5.29, -0.81, 40.98], [-6.76, -0.83, 39.0], [-2.39, 1.18, 39.0], [-3.85, 1.2, 37.03], [-5.29, -0.81, 37.03], [-6.76, -0.83, 35.05], [-2.39, 1.18, 35.05], [-3.85, 1.17, 33.04], [-5.29, -0.84, 33.09], [-6.75, -0.83, 31.12], [-2.35, 1.14, 31.06], [-3.81, 1.2, 29.08], [-5.38, -0.72, 29.15], [-1.36, 7.25, 50.39], [-8.35, -2.82, 51.07], [-9.65, -2.83, 48.98], [-11.09, 3.22, 48.88], [-0.96, 7.24, 46.9], [-8.23, -2.83, 46.93], [-9.67, -2.83, 44.94], [-11.1, 3.22, 44.94], [-0.94, 7.23, 42.96], [-8.21, -2.85, 42.96], [-9.67, -2.83, 40.98], [-11.1, 3.22, 40.98], [-0.94, 7.23, 39.0], [-8.21, -2.85, 39.0], [-9.67, -2.83, 37.03], [-11.1, 3.22, 37.03], [-0.94, 7.23, 35.05], [-8.21, -2.85, 35.05], [-9.65, -2.83, 33.02], [-11.09, 3.2, 33.09], [-0.92, 7.19, 31.13], [-8.19, 5.2, 31.0], [-9.73, -2.84, 29.04], [-11.21, 3.2, 29.01], [-7.17, 3.22, 50.39], [-2.53, 5.23, 51.07], [-3.84, 5.23, 48.98], [-5.27, 3.22, 48.88], [-6.77, 3.21, 46.9], [-2.41, 5.23, 46.93], [-3.85, 5.23, 44.94], [-5.29, 3.22, 44.94], [-6.76, 3.2, 42.96], [-2.39, 5.21, 42.96], [-3.85, 5.23, 40.98], [-5.29, 3.22, 40.98], [-6.76, 3.2, 39.0], [-2.39, 5.21, 39.0], [-3.85, 5.23, 37.03], [-5.29, 3.22, 37.03], [-6.76, 3.2, 35.05], [-2.39, 5.21, 35.05], [-3.83, 5.22, 33.01], [-5.27, 3.2, 33.09], [-6.74, 3.21, 31.13], [-2.42, 5.24, 30.94], [-4.13, 5.26, 29.03], [-5.29, 3.15, 29.21]], "largest_force_eV_per_A": 0.026}, "run_times": ["structure search with the learned potential PET-MAD and D3 (171 atoms): 318 s on 16 vCPUs (AMD EPYC).", "r²SCAN+rVV10 potentials and edges of a bulk crystal in our DFT code, 2 runs (4 to 5 atoms): 6 to 7 s each on 16 vCPUs (Intel Xeon).", "HSE06 band edges of a bulk crystal in our DFT code, 2 runs (4 to 5 atoms): 7 to 9 s each on 16 vCPUs (AMD EPYC).", "r²SCAN+rVV10 relaxation of a slab in our DFT code, 5 runs (75 to 171 atoms): 34 to 534 s each on 16 vCPUs (AMD EPYC, Intel Xeon).", "r²SCAN+rVV10 single point of a slab in our DFT code, 5 runs (75 to 171 atoms): 43 to 430 s each on 16 vCPUs (AMD EPYC, Intel Xeon)."]}